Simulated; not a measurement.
{"formula": "NaAgCO3", "space_group": "C2/c", "property": "effective masses", "method": {"name": "r²SCAN without spin–orbit coupling or phonons, as the bare bands' conductivity masses, averaged over each edge's carriers at 300 K", "program": "The DFT code and BoltzTraP2 26.3.1", "known_error": "In our tests against HSE06 with spin–orbit coupling, r²SCAN's mean masses were 8% off for the electrons of 12 semiconductors and 13% off for the holes of nine, which were mostly too light."}, "notes": ["A carrier's mass is the harmonic mean over directions.", "The distance to the next band is the least at one k-point, among the states within 0.1 eV of the edge.", "The remaining notes are on the crystal's structure and ground state.", "r²SCAN puts Cu's and Ag's filled d levels too high, so such a compound's gap is typically 0.8 to 1.5 eV too narrow, and can close."], "structure": {"cell": {"a": 20.205, "b": 5.99, "c": 5.187, "beta": 103.23}, "sites": [["Na", "8f", 0.1879, 0.21, 0.1773], ["Ag", "4e", 0, 0.1451, 0.25], ["Ag", "4e", 0, 0.6383, 0.25], ["C", "8f", 0.1357, 0.236, 0.64], ["O", "8f", 0.1036, 0.1429, 0.4216], ["O", "8f", 0.106, 0.3525, 0.7897], ["O", "8f", 0.1998, 0.2068, 0.709]], "relaxed_in": "r²SCAN", "starting_structure": "a guess, made by putting other elements into another crystal's structure, and relaxing or resizing it with learned potentials"}, "values": {"electron_mass_mₑ": 1.8, "electron_masses_by_direction_mₑ": {"at 7° from the normal to the bc plane": 1.1, "at 7° from c": 2.6, "along b": 2.7}, "electron_density_of_states_mass_mₑ": 1.8, "effective_density_of_conduction_states_at_300_K_per_cm3": 6e+19, "conduction_bottom_at": "Γ", "distance_to_the_next_conduction_band_eV": 0.61, "hole_mass_mₑ": 2.0, "hole_masses_by_direction_mₑ": {"at 2° from c": 0.85, "at 2° from the normal to the bc plane": 3.5, "along b": 14}, "hole_density_of_states_mass_mₑ": 3.3, "effective_density_of_valence_states_at_300_K_per_cm3": 1.5e+20, "valence_top_at": "Γ", "distance_to_the_next_valence_band_eV": 0.0}, "ground_state": {"method": "r²SCAN", "program": "dft", "energy_above_hull_meV_per_atom": 7, "magnetic_order": "none"}, "notes_on_the_results": {"notes": ["The remaining notes are on the crystal's structure and ground state.", "The crystal's relaxation began in space group P1 with 24 atoms in the primitive cell, and ended within 0.03 Å of the higher symmetry of space group C2/c.", "The crystal lies 7 meV per atom above another structure of this formula, one from our own calculations in space group P2_1/c."]}, "run_times": {"this_property": ["r²SCAN single point with band energies, 5 runs (24 atoms, 36 k-points): from 10 s (bands at 99 k-points) to 37 s (bands at 320 k-points) on 16 vCPUs, summing to 1.9 min.", "BoltzTraP2, band interpolation and Boltzmann transport (24 atoms, 4 bands, 631 irreducible k-points): 6 s on 4 vCPUs (AMD EPYC).", "Together these used 30 vCPU-minutes."]}}